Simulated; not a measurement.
{"formula": "CsGaCr2O8", "space_group": "C2/m", "property": "effective masses", "method": {"name": "r²SCAN without spin–orbit coupling or phonons, as the bare bands' conductivity masses, averaged over each edge's carriers at 300 K", "program": "The DFT code and BoltzTraP2 26.3.1"}, "notes": ["A carrier's mass is the harmonic mean over directions.", "The distance to the next band is the least at one k-point, among the states within 0.1 eV of the edge.", "Values are capped at 50 mₑ. A heavier mass is only rough, and the interpolation's noise can make it far too light.", "Coordinates of k are in the reciprocal axes of the conventional cell.", "The remaining notes are on the crystal's structure and ground state.", "In a chromate or an alkali metal's vanadate, the gap in r²SCAN can be too wide, as four were by 15 to 23% in our tests."], "caution": "Some of these results are doubtful; see the notes after them.", "structure": {"cell": {"a": 8.659, "b": 5.453, "c": 8.467, "beta": 96.25}, "sites": [["Cs", "2a", 0, 0, 0], ["Ga", "2c", 0, 0, 0.5], ["Cr", "4i", 0.3773, 0, 0.6847], ["O", "4i", 0.2264, 0, 0.5512], ["O", "4i", 0.3272, 0, 0.8611], ["O", "8j", 0.017, 0.2498, 0.3368]], "relaxed_in": "r²SCAN", "starting_structure": "a guess, made by putting other elements into a known structure and scaling its cell"}, "values": {"electron_mass_mₑ": 4.5, "electron_masses_by_direction_mₑ": {"along b": 2.6, "along a": 3.6, "normal to the ab plane": "over 50"}, "electron_density_of_states_mass_mₑ": 8.3, "effective_density_of_conduction_states_at_300_K_per_cm3": 6e+20, "conduction_bottom_at": "near k = (0, 0.67, 0)", "distance_to_the_next_conduction_band_eV": 0.23, "hole_mass_mₑ": 3.6, "hole_masses_by_direction_mₑ": {"along b": 1.5, "at 9° from a": 7.5, "at 9° from the normal to the ab plane": 41}, "hole_density_of_states_mass_mₑ": 5.3, "effective_density_of_valence_states_at_300_K_per_cm3": 3.1e+20, "valence_top_at": "zone-boundary point k = (0, 0, 0.5)", "distance_to_the_next_valence_band_eV": 0.2}, "ground_state": {"method": "r²SCAN", "program": "dft", "energy_above_hull_meV_per_atom": 0, "magnetic_order": "none"}, "notes_on_the_results": {"notes": ["Electrons, whose edge lies at a point near k = (0, 0.67, 0): 2.65 mₑ along b, 3.65 along a and 75 normal to the ab plane, with a harmonic mean of 4.52. Their density-of-states mass, with all bands and valleys, is 8.32 mₑ. At the edge's own wavevector, the next band lies 0.37 eV higher. Among the states within 0.1 eV of the edge, that vertical distance falls to about 0.23 eV."], "on_the_method": {"known_error": "We have no test on bands as narrow as its electrons' and holes', whose masses depend strongly on the functional, and whose real carriers often hop as small polarons."}}, "run_times": {"this_property": ["r²SCAN single point with band energies, 3 runs (12 atoms, 50 k-points): from 8 s (bands at 1 k-point) to 15 s (bands at 78 k-points) on 4 vCPUs (AMD EPYC), summing to 36 s.", "r²SCAN single point with band energies, 3 runs (12 atoms, 50 k-points): from 10 s (bands at 285 k-points) to 10 s (bands at 320 k-points) on 16 vCPUs, summing to 30 s.", "BoltzTraP2, band interpolation and Boltzmann transport (12 atoms, 6 bands, 368 irreducible k-points): 7 s on 4 vCPUs (AMD EPYC).", "Together these used 11 vCPU-minutes."]}}